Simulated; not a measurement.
{"property": "ideal strength in uniaxial strain", "host": "CdTe", "host_structure": "zinc-blende", "load": "uniaxial strain normal to (1 1 0)", "series": ["Ideal strengths of zinc-blende CdTe", "The ideal strength of zinc-blende crystals in uniaxial strain normal to (1 1 0)"], "definition": "The crystal is stretched along z, the normal to (1 1 0), with that plane's lattice held, as in a film on a rigid substrate. Its atoms relax, and its planes may slide. The x axis is along [0 0 1]. The ideal strength is the first peak of the true stress against the engineering strain, along a path that keeps the cell's periodicity and the symmetry that the load leaves. It is an upper bound for a crystal with no defects, and real ones usually fail far below it.", "method": "r²SCAN, PBEsol and RPBE each relaxed the crystal and followed its own path, in VASP 6.6.1 (a patched build), in a cell of 2 atoms with 3,456 k-points and Gaussian smearing of 0.1 eV. All values are from plane waves to 600 eV and the PAW datasets Cd_GW and Te (but Te_GW in HSE06). Stresses were corrected for the basis's Pulay stress. An optimiser of ours relaxed whatever the load's symmetry leaves free, until what was left should change the stress by about 1% or 0.02 GPa, though a point, even the peak, can be some 6% high where the crystal is about to give way. The highest point was then nudged, within that symmetry, and relaxed again more tightly. A fall of under 2% or 0.03 GPa isn't counted as a peak. The peak is the highest calculated point, so its strain can be off by half a step, and its stress can be about 2% low. HSE06 is a single point at r²SCAN's peak, on 108 k-points. Its stress is the slope of its energy along that path, with r²SCAN's change to the finer mesh added, so it only estimates its own peak. The runs had no spin. r²SCAN's path was tested near its highest stress, and further back if it was unstable there. The test took the phonons by finite displacements (Phonopy), at the 16 wavevectors of a supercell of 32 atoms with 27 k-points, and long waves in every direction from the elastic constants under that stress. It misses instabilities at other wavevectors, and any that has healed by that strain. Wavevectors are in the conventional cell's reciprocal vectors. Gaps are those on the k-mesh. There is no spin–orbit coupling, zero-point motion or temperature.", "known_errors": "Values of this sort haven't been checked against measurements. In a sample of cases, a finer k-mesh with less smearing moved most peaks by under 1%, but several metals' by up to 7%. Where a curve pauses, the mesh can also decide whether that pause counts as the first peak, and so change the value severalfold. Single points in a second code, our DFT code, on the same structures gave most peak stresses within 2%, and all over 1 GPa within 6%. Where PBEsol's peak was estimated in the same way as HSE06's, as a test, it missed that functional's own by 1% at the median, but by over 10% in a few cases.", "peak_stress_GPa": {"r2SCAN": 6.88, "PBEsol": 7.17, "RPBE": 4.75, "HSE06": 6.67}, "agreement": "The methods span 2.42 GPa, or 38% of their mean size.", "strain_at_the_peak_percent": {"r2SCAN": 21.0, "PBEsol": 21.0, "RPBE": 18.0}, "how_the_path_ends": {"r2SCAN, PBEsol and RPBE": "The stress passes through a smooth peak."}, "earlier_instability": "In r²SCAN the path becomes unstable at about 16.1% strain and 6.47 GPa, which is 94% of its highest stress, by a soft phonon at q = (0, 0, 1). Beyond that the crystal would leave this path. It may fail there, or turn into a less symmetric form that carries more, which wasn't followed.", "peak_stress_over_modulus_under_this_load_r2SCAN": 0.109, "unstrained_crystal": {"space_group": "F-43m (216)", "conventional_cell_to_which_the_indices_refer": {"r2SCAN": {"a_ang": 6.554}, "PBEsol": {"a_ang": 6.489}, "RPBE": {"a_ang": 6.717}}, "modulus_under_this_load_from_the_elastic_constants_r2SCAN_GPa": 63, "the_same_from_a_parabola_through_the_path's_first_three_points_r2SCAN_GPa": 64, "structure_r2SCAN": {"cell_ang": [[3.277, -2.317, 2.317], [3.277, 2.317, 2.317], [0.0, 0.0, 4.634]], "atoms_ang": ["Cd 0.000 0.000 0.000", "Te 1.638 0.000 2.317"]}}, "path_r2SCAN": {"columns": ["strain_percent", "stress_GPa", "energy_meV_per_atom", "volume_change_percent", "the_Cd–Te_bond_that_stretches_most_ang", "gap_eV"], "rows": ["0.0 | 0.0 | 0.0 | 0.0 | 2.838 | 1.16", "1.2 | 0.74 | 1.0 | 1.2 | 2.852 | 1.1", "3.0 | 1.77 | 6.0 | 3.0 | 2.874 | 1.0", "6.0 | 3.34 | 23.0 | 6.0 | 2.917 | 0.86", "9.0 | 4.64 | 49.5 | 9.0 | 2.967 | 0.75", "12.0 | 5.64 | 83.5 | 12.0 | 3.022 | 0.68", "15.0 | 6.33 | 123.0 | 15.0 | 3.084 | 0.65", "18.0 | 6.74 | 166.2 | 18.0 | 3.15 | 0.67", "21.0 | 6.88 | 211.1 | 21.0 | 3.221 | 0.71", "24.0 | 6.79 | 256.2 | 24.0 | 3.295 | 0.79", "27.0 | 6.54 | 300.2 | 27.0 | 3.372 | 0.88"]}, "tests_of_stability_r2SCAN": {"columns": ["strain_percent", "lowest_phonon", "stiffness_of_the_softest_long_wave_GPa"], "rows": ["12.0 | 0.99 THz at q = (0, 0, 1) | 7.9", "15.0 | 0.58 THz at q = (0, 0, 1) | 7.0", "18.0 | 0.79i THz at q = (0, 0, 1) | 1.5"]}, "path_PBEsol_strain_percent_and_stress_GPa": "0.0 0.0; 1.2 0.76; 3.0 1.8; 6.0 3.41; 9.0 4.74; 12.0 5.78; 15.0 6.53; 18.0 6.98; 21.0 7.17; 24.0 7.14; 27.0 6.93", "path_RPBE_strain_percent_and_stress_GPa": "0.0 0.0; 1.2 0.59; 3.0 1.41; 6.0 2.6; 9.0 3.53; 12.0 4.19; 15.0 4.59; 18.0 4.75; 21.0 4.71; 24.0 4.52", "at_the_highest_stress_r2SCAN": {"space_group": "Imm2 (44)", "stresses_xx_yy_zz_yz_xz_xy_GPa_tension_positive": [3.52, 1.97, 6.88, 0.0, 0.0, 0.0], "bonds_in_the_cell_with_their_lengths_unstrained_and_here_ang": ["2 Cd–Te: 2.84 to 3.22", "2 Cd–Te: 2.84 to 2.87"], "structure": {"cell_ang": [[3.277, -2.317, 2.804], [3.277, 2.317, 2.804], [0.0, 0.0, 5.607]], "atoms_ang": ["Cd 0.027 0.000 0.000", "Te 1.612 0.000 2.804"]}}, "gaps_there_on_HSE06's_mesh_eV": {"HSE06": 0.98, "r2SCAN": 0.71}, "run_times": ["r²SCAN relaxation of the crystal, in VASP (2 atoms): 207 s on 16 vCPUs (AMD EPYC).", "r²SCAN relaxations along the path, in VASP, 2 runs (2 atoms): 427 to 1,424 s each on 16 vCPUs (AMD EPYC).", "HSE06 single point at the peak, in VASP (2 atoms): 528 s on 32 vCPUs (AMD EPYC).", "r²SCAN single point at the peak, in VASP (2 atoms): 37 s on 16 vCPUs (AMD EPYC).", "r²SCAN phonons and stiffness of the unstrained crystal, in VASP (32 atoms): 2,375 s on 32 vCPUs (AMD EPYC).", "r²SCAN phonons and stiffness of the strained crystal, in VASP, 3 runs (32 atoms): 2,899 to 3,835 s each on 32 vCPUs (AMD EPYC).", "PBEsol relaxation of the crystal, in VASP (2 atoms): 34 s on 16 vCPUs (AMD EPYC).", "PBEsol relaxations along the path, in VASP (2 atoms): 430 s on 16 vCPUs (Intel Xeon).", "RPBE relaxation of the crystal, in VASP (2 atoms): 53 s on 16 vCPUs (AMD EPYC).", "RPBE relaxations along the path, in VASP (2 atoms): 477 s on 16 vCPUs (AMD EPYC)."]}